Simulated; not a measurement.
{"series": "Selective deposition: MoCl₅ [molybdenum pentachloride] on a layer of IMe [1,3-dimethylimidazol-2-ylidene] on each surface", "what_changes": "the surface", "about": "These values are gathered from the members' own records, and the series may have further members that aren't given here. A pair of members is compared in the methods that have both. The methods disagree on it if two put it in opposite orders, each by more than any stated margin, and it's otherwise too close to tell if one is within that margin. Signs are counted likewise. A percentage is null where the mean size is within the margin. Agreement between methods doesn't show that they're right.", "quantities": [{"quantity": "the whole precursor's adsorption energy on the full layer, in eV", "methods_and_checks": ["Plane-wave PAW DFT on slabs in the DFT code. Learned potentials proposed the structures, r²SCAN+rVV10 converged them, and any other method is a single point on those. Energies have no zero-point terms. Each member has the fastest of its searched reactions, by transition-state theory at 250 °C and 10 Pa, so the sort can change along the series. A product can fall back until its by-product leaves, or until a further step uses it up, which is assumed to take a second. An H atom that splits off an arriving molecule on a metal is assumed not to return. The layer is one packing in a small periodic cell, on an ideal slab, and a missing molecule repeats in every cell. A real layer has a range of gaps, and boundaries and dirt, and can spread aside to make room. A co-reactant can also change it, as by hydrolysing a silane's remaining ligands. So these numbers don't say whether a real film grows. No barrier in a layer has been checked against a measurement. Forty cases on layers were searched again, from another seed and with twice the effort. In r²SCAN+rVV10, 76 bound states moved by 0.06 eV on average (5% of the binding), and three were lower by 0.2 to 0.9 eV. 126 reactions' tops moved by 0.15 eV (13% of their mean distance from the gas's level): 12 were lower by 0.2 to 1.3 eV, and 14 higher by 0.2 to 1.0. So the fastest rate at 250 °C moved over a hundredfold on 17 of 75 faces. Both searches share their potentials and their rules for sites, and can miss the same path. These are calculated steps on ideal slabs, and no forecast of whether or where a film grows, even where the methods agree. A rule that we built on such steps called 22 of 50 published cases of selective deposition rightly (44%), where always saying “no selectivity” gets 25."], "members": [{"member": "amorphous SiO₂ with 4.1 OH per nm²", "r²SCAN+rVV10": -2.2, "rev-vdW-DF2": -1.89, "optB88-vdW": -2.14, "HSE06-D3(BJ)": -2.28}, {"member": "bare Mo(110)", "r²SCAN+rVV10": -3.51, "rev-vdW-DF2": -2.76, "optB88-vdW": -3.02}, {"member": "bare TiN(100)", "r²SCAN+rVV10": -4.88, "rev-vdW-DF2": -3.77, "optB88-vdW": -4.16}, {"member": "bare W(110)", "r²SCAN+rVV10": -3.44, "rev-vdW-DF2": -2.54, "optB88-vdW": -2.77}], "agreement": {"margin": 0.1, "all methods": {"on_each_member's_sign": {"agree": 4, "disagree": 0}, "on_each_pair's_order": {"agree": 5, "disagree": 0, "too_close_to_tell": 1}}, "rev-vdW-DF2 against r²SCAN+rVV10": {"on_each_member's_sign": {"agree": 4, "disagree": 0}, "on_each_pair's_order": {"agree": 5, "disagree": 0, "too_close_to_tell": 1}, "mean_difference": 0.768, "mean_absolute_difference_as_percent_of_the_mean_size": 21.9, "mean_absolute_difference_in_changes_between_members_as_percent_of_their_mean_size": 31.4}, "optB88-vdW against r²SCAN+rVV10": {"on_each_member's_sign": {"agree": 4, "disagree": 0}, "on_each_pair's_order": {"agree": 5, "disagree": 0, "too_close_to_tell": 1}, "mean_difference": 0.485, "mean_absolute_difference_as_percent_of_the_mean_size": 13.8, "mean_absolute_difference_in_changes_between_members_as_percent_of_their_mean_size": 26.6}}}, {"quantity": "the energy of the fastest reaction's top on the full layer, from the reactants, in eV", "methods_and_checks": ["Plane-wave PAW DFT on slabs in the DFT code. Learned potentials proposed the structures, r²SCAN+rVV10 converged them, and any other method is a single point on those. Energies have no zero-point terms. Each member has the fastest of its searched reactions, by transition-state theory at 250 °C and 10 Pa, so the sort can change along the series. A product can fall back until its by-product leaves, or until a further step uses it up, which is assumed to take a second. An H atom that splits off an arriving molecule on a metal is assumed not to return. The layer is one packing in a small periodic cell, on an ideal slab, and a missing molecule repeats in every cell. A real layer has a range of gaps, and boundaries and dirt, and can spread aside to make room. A co-reactant can also change it, as by hydrolysing a silane's remaining ligands. So these numbers don't say whether a real film grows. No barrier in a layer has been checked against a measurement. Forty cases on layers were searched again, from another seed and with twice the effort. In r²SCAN+rVV10, 76 bound states moved by 0.06 eV on average (5% of the binding), and three were lower by 0.2 to 0.9 eV. 126 reactions' tops moved by 0.15 eV (13% of their mean distance from the gas's level): 12 were lower by 0.2 to 1.3 eV, and 14 higher by 0.2 to 1.0. So the fastest rate at 250 °C moved over a hundredfold on 17 of 75 faces. Both searches share their potentials and their rules for sites, and can miss the same path. These are calculated steps on ideal slabs, and no forecast of whether or where a film grows, even where the methods agree. A rule that we built on such steps called 22 of 50 published cases of selective deposition rightly (44%), where always saying “no selectivity” gets 25."], "members": [{"member": "amorphous SiO₂ with 4.1 OH per nm²", "note": "O–H* + MoCl₅ → O–MoCl₄* + HCl.", "r²SCAN+rVV10": -0.2, "rev-vdW-DF2": -0.12, "optB88-vdW": -0.34, "HSE06-D3(BJ)": -0.27}, {"member": "bare Mo(110)", "note": "MoCl₅ → its products* (Mo–Cl parted). It's taken to have no barrier, which DFT didn't test."}, {"member": "bare TiN(100)", "note": "No further reaction was searched, since in the learned potential the precursor reacts freely with the face itself. The products of scission of its Mo–Cl bond didn't keep their bonds as DFT relaxed them."}, {"member": "bare W(110)", "note": "MoCl₅ → MoCl₄* + Cl*. Somewhere on its path inhibitors have moved across the face, with no barrier calculated for that.", "r²SCAN+rVV10": -3.21, "rev-vdW-DF2": -2.74, "optB88-vdW": -2.69}], "agreement": {"margin": 0.1, "all methods": {"on_each_member's_sign": {"agree": 2, "disagree": 0}, "on_each_pair's_order": {"agree": 1, "disagree": 0}}, "rev-vdW-DF2 against r²SCAN+rVV10": {"on_each_member's_sign": {"agree": 2, "disagree": 0}, "on_each_pair's_order": {"agree": 1, "disagree": 0}, "mean_difference": 0.275, "mean_absolute_difference_as_percent_of_the_mean_size": 16.1, "mean_absolute_difference_in_changes_between_members_as_percent_of_their_mean_size": 13.0}, "optB88-vdW against r²SCAN+rVV10": {"on_each_member's_sign": {"agree": 2, "disagree": 0}, "on_each_pair's_order": {"agree": 1, "disagree": 0}, "mean_difference": 0.19, "mean_absolute_difference_as_percent_of_the_mean_size": 19.4, "mean_absolute_difference_in_changes_between_members_as_percent_of_their_mean_size": 21.9}}}, {"quantity": "the whole precursor's adsorption energy on the layer with one molecule missing, in eV", "methods_and_checks": ["Plane-wave PAW DFT on slabs in the DFT code. Learned potentials proposed the structures, r²SCAN+rVV10 converged them, and any other method is a single point on those. Energies have no zero-point terms. Each member has the fastest of its searched reactions, by transition-state theory at 250 °C and 10 Pa, so the sort can change along the series. A product can fall back until its by-product leaves, or until a further step uses it up, which is assumed to take a second. An H atom that splits off an arriving molecule on a metal is assumed not to return. The layer is one packing in a small periodic cell, on an ideal slab, and a missing molecule repeats in every cell. A real layer has a range of gaps, and boundaries and dirt, and can spread aside to make room. A co-reactant can also change it, as by hydrolysing a silane's remaining ligands. So these numbers don't say whether a real film grows. No barrier in a layer has been checked against a measurement. Forty cases on layers were searched again, from another seed and with twice the effort. In r²SCAN+rVV10, 76 bound states moved by 0.06 eV on average (5% of the binding), and three were lower by 0.2 to 0.9 eV. 126 reactions' tops moved by 0.15 eV (13% of their mean distance from the gas's level): 12 were lower by 0.2 to 1.3 eV, and 14 higher by 0.2 to 1.0. So the fastest rate at 250 °C moved over a hundredfold on 17 of 75 faces. Both searches share their potentials and their rules for sites, and can miss the same path. These are calculated steps on ideal slabs, and no forecast of whether or where a film grows, even where the methods agree. A rule that we built on such steps called 22 of 50 published cases of selective deposition rightly (44%), where always saying “no selectivity” gets 25."], "members": [{"member": "bare Mo(110)", "r²SCAN+rVV10": -5.79, "rev-vdW-DF2": -5.27, "optB88-vdW": -5.15}, {"member": "bare TiN(100)", "r²SCAN+rVV10": -5.93, "rev-vdW-DF2": -5.06, "optB88-vdW": -5.33}, {"member": "bare W(110)", "r²SCAN+rVV10": -4.65, "rev-vdW-DF2": -3.75, "optB88-vdW": -3.99}], "agreement": {"margin": 0.1, "all methods": {"on_each_member's_sign": {"agree": 3, "disagree": 0}, "on_each_pair's_order": {"agree": 2, "disagree": 1}}, "rev-vdW-DF2 against r²SCAN+rVV10": {"on_each_member's_sign": {"agree": 3, "disagree": 0}, "on_each_pair's_order": {"agree": 2, "disagree": 1}, "mean_difference": 0.763, "mean_absolute_difference_as_percent_of_the_mean_size": 14.0, "mean_absolute_difference_in_changes_between_members_as_percent_of_their_mean_size": 29.7}, "optB88-vdW against r²SCAN+rVV10": {"on_each_member's_sign": {"agree": 3, "disagree": 0}, "on_each_pair's_order": {"agree": 3, "disagree": 0}, "mean_difference": 0.633, "mean_absolute_difference_as_percent_of_the_mean_size": 11.6, "mean_absolute_difference_in_changes_between_members_as_percent_of_their_mean_size": 4.7}}}]}